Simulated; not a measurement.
{"material": "P6₄22 TaSi₂(0001) on P-3m1 CaMg₂Sb₂(0001)", "family": "metals on semiconductors and insulators", "design": {"substrate": "CaMg2Sb2", "film": "TaSi2", "fit": 1}, "method": "One abrupt interface between two stoichiometric slabs in vacuum, at 0 K, with the film strained to the substrate. Indices are on the axes of each space group's standard setting. Each crystal was relaxed beforehand in r²SCAN+rVV10 in VASP. The learned potential PET-MAD ranked its faces and endings, and with D3 chose the arrangement, and but for magnetic metals and some other magnets set the film's thinning and inner displacements and each slab's far face, which DFT holds as they are. r²SCAN+rVV10 in our DFT code (PAW, 480 eV, dipole correction) relaxed up to 6 Å on each side of the interface, and the same atoms of each slab alone, for up to three pairs of endings. The values are those of the pair with the highest work of separation less the cost of its two cuts, which is the potential's less what the bare slabs gain in DFT. Band edges are those of the unstrained bulk crystals in HSE06, plus any spin–orbit shift from r²SCAN in VASP, lined up by the atoms' potentials in each slab's middle, and followed to the interface along any field there.", "check_against_measurements": {"summary": "The barriers were compared with published measurements on 249 pairs, whatever face was measured and with a pair's two barriers related by its measured gap, and were 0.45 eV off for electrons and 0.53 for holes (root mean square), with the largest misses on wide gaps. Their differences between two substrates under one metal beat predicting none, though for electrons only narrowly without the gaps of over 5 eV, but those between two metals on one substrate didn't: they were 0.44 eV off against 0.38, though 70% of those measured at 0.2 eV or more had the right sign. The works were compared with those of 62 pairs, mostly from liquid drops on ceramics or glass and then raised by 28% (the median by which the solid metals' calculated surface energies exceed their liquids' measured surface tensions), and were 0.76 J/m² too high on average, most of all on nitrides, SiC and diamond, and their differences were worse than predicting none (1.04 against 0.54 J/m²). The dipole is unchecked. Where two metals' barriers were calculated to differ by 0.65 eV or more, the measured difference was typically a third of that, so a ranking of metals is the calculation's, and may not hold in real contacts. The 25 electron barriers that were calculated at 0.6 eV or less, with 1.5 eV or more for holes, were 0.5 eV too low on average. About a fifth of the library was added after this comparison: most of its magnets, ordered alloys and semimetals, every crystal of over 24 atoms, and those with Pr, Nd or a noble gas. Eleven electron barriers with those metals, seven of them Cr's, were then 0.77 eV off, or 0.43 without Cr on BN, which was 2.2 eV too low. Three more were stopped unfinished.", "properties": {"electron barrier": {"bar": "missed, with an error in a change of substrate of 0.63 eV, against a bar of 0.40 and 1.31 for predicting no change", "least_change_taken_as_resolved": "0.65 eV"}, "hole barrier": {"bar": "missed, with an error in a change of substrate of 0.80 eV, against a bar of 0.40 and 1.71 for predicting no change", "least_change_taken_as_resolved": "0.8 eV"}}, "failed": {"a barrier's change between two metals on one substrate": "an error of 0.44 eV, against a bar of 0.40 and 0.38 for predicting no change", "work of separation": "an error in a change of 1.04 J/m², against a bar of 0.45 and 0.54 for predicting no change"}}, "known_limit": "Against measurements of liquid metals on crystals with a gap, this method's works of separation did worse than predicting no change. They are those of ideal, clean faces, and can be many times the measured ones, above all on diamond, SiC and nitrides.", "warnings": ["Nothing tests how far the two crystals would react in time, or whether this interface could be grown. Other faces, endings or oxygen contents can give very different values."], "substrate": {"formula": "CaMg2Sb2", "space_group": "P-3m1", "lattice_lengths_A": [4.652, 4.652, 7.538], "face": "(0001)", "cells_in_the_ending": 1, "outer_planes_before_relaxing": "Mg, Sb at 0.9 Å, Ca at 2.8 Å", "on_the_relaxed_bare_face": "each element's outermost atom lies at a depth of 0.0 Å for Mg, 0.6 Å for Sb and 2.6 Å for Ca", "hse06_gap_eV": 1.17, "r2scan_rvv10_gap_without_spin_orbit_coupling_eV": 1.15, "spin_orbit_coupling_included": true, "bare_ionisation_energy_eV": 3.88, "bare_electron_affinity_eV": 2.7}, "film": {"formula": "TaSi2", "space_group": "P6_422", "lattice_lengths_A": [4.767, 4.767, 6.553], "face": "(0001)", "cells_in_the_ending": 1, "outer_planes_before_relaxing": "TaSi₂, TaSi₂ at 2.2 Å", "on_the_relaxed_bare_face": "each element's outermost atom lies at a depth of 0.0 Å for Si and 0.2 Å for Ta", "note": "The lattice lengths are the unstrained crystal's, and the bare levels the strained film's.", "bare_work_function_eV": 4.12}, "fit": "1 cell of TaSi₂(0001) on 1 of CaMg₂Sb₂(0001), with [2-1-10] along [11-20], in 18.7 Å² and 33 atoms; the film is strained by −2.4% and −2.4% in the plane and +1.1% along its normal", "values": {"electron_barrier_eV": 0.56, "hole_barrier_eV": 0.61, "work_of_separation_J_per_m2": 1.69, "shortest_distance_across_A": 2.57, "interface_dipole_eV": 0.86}, "standard_errors": {}, "definitions": {"electron_barrier_eV": "The substrate's conduction edge less the Fermi level.", "hole_barrier_eV": "The Fermi level less the substrate's valence edge.", "work_of_separation_J_per_m2": "The energy to part the interface into two relaxed slabs, with the film still strained.", "shortest_distance_across_A": "The shortest distance between an atom of the substrate and one of the film.", "interface_dipole_eV": "How far joining raises the film's levels against the substrate's, from where a common vacuum level puts them."}, "search": ["the learned potential PET-MAD, with D3's dispersion, relaxed 32 placings, and has a work of separation of 2.05 J/m² for this one", "CaMg₂Sb₂ ends, before relaxing and in one cell of its face, in Mg, Sb at 0.9 Å, Ca at 2.8 Å", "TaSi₂ ends, before relaxing and in one cell of its face, in TaSi₂, TaSi₂ at 2.2 Å", "TaSi₂ is chiral, and the search may have laid it in either hand"], "other_endings": [], "bonding": "shortest distance across 2.57 Å (Si–Mg, the film's atom first); contacts within 1.17 times their covalent radii and 0.7 Å of both atoms' shortest: Si–Mg 5.3 per nm² at 2.57 Å, Ta–Sb 5.3 per nm² at 3.08 Å", "structure": {"cell_A": [[4.652, 0.0, 0.0], [-2.326, 4.029, 0.0], [0.0, 0.0, 48.0]], "symbols": "Mg Sb Ca Sb Mg Mg Sb Ca Sb Mg Mg Sb Ca Sb Mg Ta Si Si Ta Si Si Ta Si Si Ta Si Si Ta Si Si Ta Si Si", "substrate_atoms": 15, "positions_from_the_learned_potential_A": [[2.32, 1.35, 7.24], [-0.0, 2.69, 7.83], [0.0, 0.0, 9.79], [2.33, 1.34, 11.62], [0.0, 2.69, 12.54], [2.33, 1.34, 14.52], [0.0, 2.69, 15.45], [0.0, 0.0, 17.3], [2.33, 1.34, 19.15], [0.0, 2.69, 20.08], [2.33, 1.34, 22.06], [-0.0, 2.68, 22.99], [0.02, 0.0, 24.8], [2.35, 1.35, 26.68], [0.06, 2.72, 27.37], [-1.62, 3.08, 40.66], [3.03, 0.43, 40.76], [0.72, 1.7, 40.76], [0.71, 3.08, 38.53], [3.09, 1.7, 38.53], [0.66, 0.42, 38.53], [1.87, 1.06, 36.35], [-0.46, 2.35, 36.35], [1.88, 3.8, 36.35], [-1.62, 3.08, 34.13], [3.08, 0.43, 34.17], [0.66, 1.69, 34.15], [0.7, 3.08, 32.0], [3.05, 1.68, 31.96], [0.65, 0.43, 31.92], [1.87, 1.07, 29.72], [-0.49, 2.4, 29.87], [1.89, 3.76, 29.73]], "relaxed_positions_A": [[2.32, 1.35, 7.24], [-0.0, 2.69, 7.83], [0.0, 0.0, 9.79], [2.33, 1.34, 11.62], [0.0, 2.69, 12.54], [2.33, 1.34, 14.52], [0.0, 2.69, 15.45], [0.0, 0.0, 17.3], [2.33, 1.34, 19.15], [0.0, 2.69, 20.08], [2.33, 1.34, 22.06], [0.0, 2.69, 22.98], [0.02, 0.01, 24.81], [2.36, 1.35, 26.68], [0.09, 2.73, 27.39], [-1.64, 3.08, 40.74], [3.01, 0.43, 40.84], [0.7, 1.7, 40.84], [0.69, 3.08, 38.61], [3.07, 1.7, 38.61], [0.64, 0.42, 38.61], [1.85, 1.06, 36.42], [-0.48, 2.35, 36.42], [1.86, 3.8, 36.43], [-1.64, 3.08, 34.19], [3.07, 0.42, 34.22], [0.64, 1.7, 34.21], [0.69, 3.08, 32.05], [3.03, 1.69, 31.98], [0.66, 0.43, 31.96], [1.87, 1.07, 29.7], [-0.49, 2.41, 29.87], [1.86, 3.73, 29.77]], "largest_force_eV_per_A": 0.033}, "run_times": ["structure search with the learned potential PET-MAD and D3 (33 atoms): 63 s on 16 vCPUs (AMD EPYC).", "r²SCAN+rVV10 potentials and edges of a bulk crystal in our DFT code (5 atoms): 6 s on 16 vCPUs (Intel Xeon).", "HSE06 band edges of a bulk crystal in our DFT code (5 atoms): 7 s on 16 vCPUs (AMD EPYC).", "r²SCAN+rVV10 relaxation of a slab in our DFT code, 3 runs (15 to 33 atoms): 20 to 87 s each on 16 vCPUs (AMD EPYC, Intel Xeon).", "r²SCAN+rVV10 single point of a slab in our DFT code, 3 runs (15 to 33 atoms): 12 to 69 s each on 16 vCPUs (AMD EPYC, Intel Xeon)."]}